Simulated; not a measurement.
{"property": "local vibrational modes of a defect", "host": "4H-SiC", "formula": "SiC", "defect": "O on a site of C paired with S on a site of C", "symbol": "O_C–S_C", "charge": "+1", "space_group_of_the_host": "P6_3mc", "series": ["Local modes of O on a site of C paired with another defect, in 4H-SiC", "Local modes of O_C–S_C in 4H-SiC, by charge", "Local modes of O_C–S_C(+1) across hosts"], "method": "Every value is calculated by DFT, and not measured, in the plane-wave PAW program VASP 6.6.1, and is in the meta-GGA r²SCAN unless it's under another method's name. The cell has 160 sites, on the lattice of r²SCAN in our DFT code, with one mean-value k-point, a cutoff of 500 eV and the PAW files C_GW_new, O_GW_new, S_GW and Si. Its charge has a uniform background, and its forces no correction for that. Each run began with a rough one in PBEsol, from neutral atoms, whose mismatch in charge can set off a BRMIX warning there. The form and spin that it starts from were the lowest at this charge in HSE06, in a search of many sites, shapes and spins in our DFT code, on an earlier build, in which this charge is stable for some Fermi levels. That leaves out states whose carrier spreads into the host's bands. Such a search misses a lower form in about 4% of cases. r²SCAN relaxed that start, and moved the light atom (O#1) by ±0.02 Å along three axes. The other force constants began as the perfect supercell's in r²SCAN, with guessed springs for new bonds. Those that a local mode needs were then calculated, by further moves along it, until at least 95% of it lay along calculated moves. That analysis is by our own code. To compare methods, the GGAs PBEsol and RPBE were each set to relax the defect in that cell, and to move one light atom there along its stiffest axis. All keep that one lattice. Each method's own would change its values. There is no dispersion term, spin–orbit coupling, temperature or zero-point expansion of the lattice.", "lab_check": "For modes of heavier atoms, r²SCAN passed a check against 45 measured lines in semiconductors, with none in an oxide. It found no mode for one. Its harmonic values of the rest were 2.0% off on average and 9% at worst, and its changes between defects in one host were 8% off, with the right sign in 269 of the 270 that were over 3%. HSE06 was about 2% off, and PBEsol and RPBE 3 to 4% too low. Over both H and heavier atoms, 45 isotope shifts were 4.6% off. Most of the measured lines were read in abstracts, reviews and tables, and no mode in a gap of the host's bands was among them.", "known_error": "Most defects' modes in such crystals differ by under 3% between this cell and a smaller one. But among those for which the smaller was given up, as here, they differed by up to 15%, and no cell larger than this one was tried. Harder PAW files at 950 eV changed 115 defects' modes by 0.5% on average and 7% at most. Moving every atom changed three defects' by at most 0.2%. A mode near a band's edge can count as local in one cell and not in another, and one can be missed if it's weakly localised, above all in a gap, or if it lies mostly on a displaced neighbour. Under 1,000 cm⁻¹ HSE06's values, which come from its forces, are now and then rough. ", "definitions": "A local mode here lies outside the perfect crystal's phonon bands (over 1% above their top, or in a gap and 2.5% clear of them), and has at least 30% of its kinetic energy on the light atoms and their neighbours. The defect's other atoms may have modes of their own, which are given apart, and only where they were calculated and lie over 2% above the bands. The point group is that of the atoms within about 3 Å of the defect, to 0.05 Å. Modes that it makes degenerate are given as one, at their mean, since the cell's shape and its k-points can split them, and can lower the point group too. Wavenumbers are harmonic unless they're called anharmonic, and are for each element's commonest isotope. Whether a mode shows in infrared absorption or Raman scattering isn't calculated. A light atom's force constants and own wavenumbers are with every other atom held, along its three principal axes, and aren't lines of a spectrum. Its quartiles are those of the wavenumbers among which its kinetic energy along that axis is shared once all atoms move. Inside the host's bands these are rough, since they rest mostly on the perfect crystal's force constants, and are no sharp lines. A small v is a vacancy.", "notes": ["In the search this charge was stable over less than 0.15 eV of Fermi levels in HSE06, so it may not occur in equilibrium.", "In r²SCAN an empty level lies only 0.21 eV above a filled one of the same spin, which can soften its modes too much.", "A smaller cell, of 96 sites, was tried first and given up. A light atom's bond came out 2.2% off the search's.", "In a cell of 96 sites with one k-point its structure, its electrons or its highest mode changed, so the methods aren't compared there, and HSE06 wasn't run.", "Its values may then still depend on the cell's size and the k-points."], "structure_in_r²SCAN": {"shape": "One O lies 0.65 Å from a 4-fold site of C, with 3 Si at 1.77 to 1.88 Å. One S lies on a 4-fold site of C, with 4 Si at 2.16 to 2.47 Å and 1 O at 2.68 Å. Those two atoms are 2.68 Å apart. Of the host's other atoms, these have drawn together: Si–Si from 3.08 to 2.39 Å.", "point_group": "C1", "atoms_Å": {"O#1": "0.000 0.000 0.000", "Si#2": "-1.129 1.037 0.886", "Si#3": "0.486 0.116 -1.734", "Si#4": "1.048 -1.168 1.044", "S#5": "-0.913 -2.497 0.327"}, "largest_force_left_eV/Å": 0.007}, "electrons_in_r²SCAN": {"net_spin_μB": 1, "least_gap_within_one_spin_at_the_k_point_eV": 0.21, "energies_of_other_net_spins_above_it_unrelaxed_eV": {"3 μB": 2.55}}, "top_of_the_host's_phonon_bands_in_r²SCAN": "956 cm⁻¹, from the force constants of a perfect cell of 160 sites. Those lack the long-range field of the longest longitudinal optical waves, which may lie higher, or in a gap. Without that field a gap among the optical bands can also close, and a mode in it then isn't listed.", "local_modes": "In r²SCAN none was found about O#1, whose motion is shared among the host's own modes, or only weakly localised.", "light_atoms_in_r²SCAN": [{"atom": "O#1", "neighbours_Å": {"Si#2": 1.77, "Si#3": 1.805, "Si#4": 1.885}, "principal_axes": [{"axis": "0.79 -0.44 -0.43", "force_constant_eV/Å²": 16.3, "own_wavenumber_cm⁻¹": 527, "quartiles_cm⁻¹": [430, 560, 590]}, {"axis": "0.35 -0.24 0.90", "force_constant_eV/Å²": 13.2, "own_wavenumber_cm⁻¹": 474, "quartiles_cm⁻¹": [410, 470, 520]}, {"axis": "-0.50 -0.86 -0.03", "force_constant_eV/Å²": 6.64, "own_wavenumber_cm⁻¹": 336, "quartiles_cm⁻¹": [260, 310, 380]}]}], "own_wavenumber_of_O#1_along_its_stiffest_axis": {"by_method_cm⁻¹": {"r²SCAN": 527, "PBEsol": 521, "RPBE": 520}, "methods'_range_as_%_of_their_mean": 1.3}, "bonds_by_method_Å": {"mean from O#1 to Si#2 and Si#3": {"r²SCAN": 1.788, "PBEsol": 1.793, "RPBE": 1.797}}, "host_crystal": {"primitive_cell_Å": ["3.0779 0.0000 0.0000", "-1.5390 2.6655 0.0000", "0.0000 0.0000 10.0772"], "supercell_matrices": {"160 sites": [[0, 4, 0], [2, -1, -1], [-5, -2, 0]]}}, "run_times": ["r²SCAN relaxation, force constants and local modes, in VASP, in the small cell (96 atoms): 2,316 s on 16 vCPUs (AMD EPYC).", "r²SCAN relaxation, force constants and local modes, in VASP, in the main cell (160 atoms): 2,622 s on 16 vCPUs (Intel Xeon).", "r²SCAN relaxation and displacements, in VASP, in the small cell (96 atoms): 932 s on 16 vCPUs (AMD EPYC).", "PBEsol relaxation and displacements, in VASP, in the main cell (160 atoms): 1,692 s on 16 vCPUs (AMD EPYC).", "RPBE relaxation and displacements, in VASP, in the main cell (160 atoms): 1,618 s on 16 vCPUs (AMD EPYC).", "r²SCAN single point at another spin, in VASP, in the main cell (160 atoms): 277 s on 16 vCPUs (AMD EPYC)."]}